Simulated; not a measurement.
{"material": "P6₃/mmc Be(0001) on Pnma LaYO₃(110)", "family": "metals on semiconductors and insulators", "design": {"substrate": "LaYO3", "film": "Be", "fit": 1}, "method": "One abrupt interface between two stoichiometric slabs in vacuum, at 0 K, with the film strained to the substrate. Indices are on the axes of each space group's standard setting. Each crystal was relaxed beforehand in r²SCAN+rVV10 in VASP. The learned potential PET-MAD ranked its faces and endings, and with D3 chose the arrangement, and but for magnetic metals and some other magnets set the film's thinning and inner displacements and each slab's far face, which DFT holds as they are. r²SCAN+rVV10 in our DFT code (PAW, 480 eV, dipole correction) relaxed up to 6 Å on each side of the interface, and the same atoms of each slab alone, for up to three pairs of endings. The values are those of the pair with the highest work of separation less the cost of its two cuts, which is the potential's less what the bare slabs gain in DFT. Band edges are those of the unstrained bulk crystals in HSE06, plus any spin–orbit shift from r²SCAN in VASP, lined up by the atoms' potentials in each slab's middle, and followed to the interface along any field there.", "check_against_measurements": {"summary": "The barriers were compared with published measurements on 249 pairs, whatever face was measured and with a pair's two barriers related by its measured gap, and were 0.45 eV off for electrons and 0.53 for holes (root mean square), with the largest misses on wide gaps. Their differences between two substrates under one metal beat predicting none, though for electrons only narrowly without the gaps of over 5 eV, but those between two metals on one substrate didn't: they were 0.44 eV off against 0.38, though 70% of those measured at 0.2 eV or more had the right sign. The works were compared with those of 62 pairs, mostly from liquid drops on ceramics or glass and then raised by 28% (the median by which the solid metals' calculated surface energies exceed their liquids' measured surface tensions), and were 0.76 J/m² too high on average, most of all on nitrides, SiC and diamond, and their differences were worse than predicting none (1.04 against 0.54 J/m²). The dipole is unchecked. Where two metals' barriers were calculated to differ by 0.65 eV or more, the measured difference was typically a third of that, so a ranking of metals is the calculation's, and may not hold in real contacts. The 25 electron barriers that were calculated at 0.6 eV or less, with 1.5 eV or more for holes, were 0.5 eV too low on average. About a fifth of the library was added after this comparison: most of its magnets, ordered alloys and semimetals, every crystal of over 24 atoms, and those with Pr, Nd or a noble gas. Eleven electron barriers with those metals, seven of them Cr's, were then 0.77 eV off, or 0.43 without Cr on BN, which was 2.2 eV too low. Three more were stopped unfinished.", "properties": {"electron barrier": {"bar": "missed, with an error in a change of substrate of 0.63 eV, against a bar of 0.40 and 1.31 for predicting no change", "least_change_taken_as_resolved": "0.65 eV"}, "hole barrier": {"bar": "missed, with an error in a change of substrate of 0.80 eV, against a bar of 0.40 and 1.71 for predicting no change", "least_change_taken_as_resolved": "0.8 eV"}}, "failed": {"a barrier's change between two metals on one substrate": "an error of 0.44 eV, against a bar of 0.40 and 0.38 for predicting no change", "work of separation": "an error in a change of 1.04 J/m², against a bar of 0.45 and 0.54 for predicting no change"}}, "known_limit": "Against measurements of liquid metals on crystals with a gap, this method's works of separation did worse than predicting no change. They are those of ideal, clean faces, and can be many times the measured ones, above all on diamond, SiC and nitrides.", "warnings": ["Nothing tests how far the two crystals would react in time, or whether this interface could be grown. Other faces, endings or oxygen contents can give very different values."], "caution": "Some of these results are doubtful; see the notes after them.", "substrate": {"formula": "LaYO3", "space_group": "Pnma", "lattice_lengths_A": [6.075, 8.487, 5.868], "face": "(110)", "cells_in_the_ending": 1, "outer_planes_before_relaxing": "La, O₂ at 0.4 Å, O at 0.9 Å, Y₂ at 1.5 Å (the cut goes through a plane of LaO₃, and leaves it partly filled, with O₂)", "on_the_relaxed_bare_face": "each element's outermost atom lies at a depth of 0.0 Å for La, 0.2 Å for O and 1.3 Å for Y", "hse06_gap_eV": 6.36, "r2scan_rvv10_gap_without_spin_orbit_coupling_eV": 4.99, "spin_orbit_coupling_included": true, "bare_ionisation_energy_eV": 5.28, "bare_electron_affinity_eV": -1.08}, "film": {"formula": "Be", "space_group": "P6_3/mmc", "lattice_lengths_A": [2.261, 2.261, 3.574], "face": "(0001)", "cells_in_the_ending": 1, "outer_planes_before_relaxing": "Be, Be at 1.8 Å", "note": "The lattice lengths are the unstrained crystal's, and the bare levels the strained film's.", "bare_work_function_eV": 5.45}, "fit": "14 cells of Be(0001) on 1 of LaYO₃(110), with [5-4-10] along [001], in 61.2 Å² and 164 atoms; the film is strained by +0.7% and −1.9% in the plane and +0.1% along its normal", "values": {"electron_barrier_eV": 2.04, "hole_barrier_eV": 4.31, "work_of_separation_J_per_m2": 1.42, "shortest_distance_across_A": 1.62, "interface_dipole_eV": 4.49}, "standard_errors": {}, "definitions": {"electron_barrier_eV": "The substrate's conduction edge less the Fermi level.", "hole_barrier_eV": "The Fermi level less the substrate's valence edge.", "work_of_separation_J_per_m2": "The energy to part the interface into two relaxed slabs, with the film still strained.", "shortest_distance_across_A": "The shortest distance between an atom of the substrate and one of the film.", "interface_dipole_eV": "How far joining raises the film's levels against the substrate's, from where a common vacuum level puts them."}, "search": ["the learned potential PET-MAD, with D3's dispersion, relaxed 32 placings, and has a work of separation of 1.43 J/m² for this one", "LaYO₃ ends, before relaxing and in one cell of its face, in La, O₂ at 0.4 Å, O at 0.9 Å, Y₂ at 1.5 Å (the cut goes through a plane of LaO₃, and leaves it partly filled, with O₂)", "Be ends, before relaxing and in one cell of its face, in Be, Be at 1.8 Å"], "other_endings": [], "bonding": "shortest distance across 1.62 Å (Be–O, the film's atom first); contacts within 1.17 times their covalent radii and 0.7 Å of both atoms' shortest: Be–O 11.4 per nm² at 1.62–1.75 Å, Be–La 1.6 per nm² at 2.59 Å, Be–Y 6.5 per nm² at 2.77–2.95 Å", "structure": {"cell_A": [[5.868, 0.0, 0.0], [0.0, 10.437, 0.0], [0.0, 0.0, 44.8]], "symbols": "La O O O Y Y O O La O O La O O Y Y O O La O O La O O Y Y O O La O O La O O Y Y O O La O O La O O Y Y O O La O O La O O Y Y O O La O O La O O Y Y O O La O O La O O Y Y O O O La Be Be Be Be Be Be Be Be Be Be Be Be Be Be Be Be Be Be Be Be Be Be Be Be Be Be Be Be Be Be Be Be Be Be Be Be Be Be Be Be Be Be Be Be Be Be Be Be Be Be Be Be Be Be Be Be Be Be Be Be Be Be Be Be Be Be Be Be Be Be Be Be Be Be Be Be Be Be Be Be Be Be Be Be", "substrate_atoms": 80, "positions_from_the_learned_potential_A": [[0.0, 0.41, 7.29], [0.98, 8.81, 7.61], [3.73, 0.08, 7.69], [5.11, 2.58, 7.97], [3.12, 2.03, 8.66], [0.06, 7.21, 8.7], [1.22, 0.8, 9.21], [2.2, 3.8, 9.55], [2.73, 9.2, 9.44], [4.95, 5.61, 9.86], [1.75, 7.03, 9.92], [0.0, 3.44, 10.02], [5.05, 8.65, 10.03], [4.03, 1.31, 10.45], [5.86, 0.15, 11.08], [2.99, 5.4, 10.91], [1.8, 9.46, 11.64], [0.74, 2.08, 11.99], [0.1, 7.22, 12.04], [4.04, 3.84, 12.21], [1.2, 5.17, 12.34], [3.01, 1.76, 12.53], [3.7, 6.89, 12.55], [4.74, 10.0, 12.87], [2.93, 8.84, 13.49], [0.0, 3.62, 13.49], [1.13, 7.68, 14.1], [2.17, 0.34, 14.43], [2.84, 5.52, 14.48], [4.74, 2.06, 14.66], [1.81, 3.41, 14.79], [5.77, 10.39, 14.97], [5.1, 5.13, 15.02], [4.06, 8.23, 15.34], [0.0, 7.07, 15.96], [2.93, 1.85, 15.96], [1.81, 5.91, 16.57], [0.76, 9.01, 16.9], [0.09, 3.75, 16.95], [4.06, 0.29, 17.13], [1.13, 1.64, 17.26], [3.03, 8.62, 17.44], [3.7, 3.37, 17.49], [4.74, 6.47, 17.81], [2.93, 5.3, 18.43], [0.0, 0.08, 18.43], [1.13, 4.14, 19.04], [2.17, 7.24, 19.36], [2.84, 1.99, 19.42], [4.74, 8.96, 19.6], [1.81, 10.31, 19.73], [5.77, 6.85, 19.91], [5.1, 1.6, 19.96], [4.06, 4.7, 20.28], [0.0, 3.54, 20.9], [2.93, 8.75, 20.9], [1.74, 2.31, 21.53], [0.78, 5.45, 21.91], [0.13, 0.2, 21.93], [4.12, 7.22, 22.11], [1.18, 8.58, 22.3], [3.07, 5.17, 22.42], [3.69, 10.31, 22.36], [4.73, 3.06, 22.76], [3.0, 1.78, 23.17], [0.05, 6.92, 23.5], [1.23, 0.81, 24.19], [2.29, 3.59, 24.73], [2.87, 8.85, 24.22], [4.73, 5.32, 24.58], [2.07, 6.63, 24.46], [5.73, 3.24, 24.85], [5.1, 8.58, 24.69], [4.41, 1.2, 24.97], [5.79, 10.13, 25.94], [3.02, 5.38, 25.95], [2.13, 9.74, 26.23], [0.35, 1.81, 27.37], [4.28, 3.47, 27.27], [2.62, 1.66, 26.3], [5.65, 10.08, 37.51], [0.6, 0.65, 35.68], [5.65, 10.09, 33.9], [0.6, 0.66, 32.14], [5.66, 10.1, 30.35], [0.71, 0.59, 28.56], [3.98, 1.14, 37.51], [4.8, 2.14, 35.68], [3.98, 1.14, 33.9], [4.81, 2.15, 32.11], [4.04, 1.12, 30.4], [4.83, 2.12, 28.22], [1.88, 0.39, 37.51], [2.7, 1.4, 35.68], [1.88, 0.39, 33.9], [2.71, 1.4, 32.16], [1.88, 0.4, 30.42], [2.81, 1.24, 28.82], [4.39, 3.38, 37.51], [5.21, 4.38, 35.68], [4.4, 3.38, 33.9], [5.22, 4.38, 32.08], [4.41, 3.36, 30.31], [5.16, 4.5, 28.32], [2.3, 2.63, 37.51], [3.12, 3.64, 35.68], [2.3, 2.63, 33.9], [3.13, 3.64, 32.11], [2.33, 2.62, 30.33], [3.08, 3.68, 28.45], [0.2, 1.88, 37.51], [1.02, 2.89, 35.68], [0.2, 1.88, 33.9], [1.04, 2.9, 32.11], [0.23, 1.88, 30.36], [1.11, 2.88, 28.46], [4.81, 5.61, 37.51], [5.63, 6.62, 35.68], [4.82, 5.61, 33.9], [5.63, 6.62, 32.1], [4.81, 5.61, 30.3], [5.63, 6.64, 28.41], [2.72, 4.87, 37.51], [3.54, 5.87, 35.68], [2.72, 4.87, 33.9], [3.53, 5.87, 32.11], [2.71, 4.86, 30.3], [3.51, 5.99, 28.64], [0.62, 4.12, 37.51], [1.44, 5.13, 35.68], [0.62, 4.12, 33.9], [1.44, 5.13, 32.11], [0.6, 4.09, 30.24], [1.43, 5.14, 28.47], [5.23, 7.85, 37.51], [0.19, 8.85, 35.68], [5.23, 7.85, 33.9], [0.18, 8.85, 32.13], [5.21, 7.86, 30.29], [0.17, 8.86, 28.56], [3.14, 7.1, 37.51], [3.96, 8.11, 35.68], [3.14, 7.1, 33.9], [3.95, 8.11, 32.12], [3.11, 7.14, 30.35], [3.94, 8.12, 28.47], [1.04, 6.36, 37.51], [1.86, 7.36, 35.68], [1.04, 6.36, 33.9], [1.84, 7.36, 32.11], [1.03, 6.37, 30.28], [1.87, 7.37, 28.48], [3.56, 9.34, 37.51], [4.38, 10.35, 35.68], [3.56, 9.34, 33.9], [4.38, 10.34, 32.15], [3.55, 9.38, 30.32], [4.37, 10.3, 28.57], [1.46, 8.59, 37.51], [2.28, 9.6, 35.68], [1.46, 8.59, 33.9], [2.28, 9.59, 32.1], [1.45, 8.61, 30.32], [2.28, 9.53, 27.8]], "relaxed_positions_A": [[0.0, 0.41, 7.29], [0.98, 8.81, 7.61], [3.73, 0.08, 7.69], [5.11, 2.58, 7.97], [3.12, 2.03, 8.66], [0.06, 7.21, 8.7], [1.22, 0.8, 9.21], [2.2, 3.8, 9.55], [2.73, 9.2, 9.44], [4.95, 5.61, 9.86], [1.75, 7.03, 9.92], [0.0, 3.44, 10.02], [5.05, 8.65, 10.03], [4.03, 1.31, 10.45], [5.86, 0.15, 11.08], [2.99, 5.4, 10.91], [1.8, 9.46, 11.64], [0.74, 2.08, 11.99], [0.1, 7.22, 12.04], [4.04, 3.84, 12.21], [1.2, 5.17, 12.34], [3.01, 1.76, 12.53], [3.7, 6.89, 12.55], [4.74, 10.0, 12.87], [2.93, 8.84, 13.49], [0.0, 3.62, 13.49], [1.13, 7.68, 14.1], [2.17, 0.34, 14.43], [2.84, 5.52, 14.48], [4.74, 2.06, 14.66], [1.81, 3.41, 14.79], [5.77, 10.39, 14.97], [5.1, 5.13, 15.02], [4.06, 8.23, 15.34], [0.0, 7.07, 15.96], [2.93, 1.85, 15.96], [1.81, 5.91, 16.57], [0.76, 9.01, 16.9], [0.09, 3.75, 16.95], [4.06, 0.29, 17.13], [1.13, 1.64, 17.26], [3.03, 8.62, 17.44], [3.7, 3.37, 17.49], [4.74, 6.47, 17.81], [2.93, 5.3, 18.43], [0.0, 0.08, 18.43], [1.13, 4.14, 19.04], [2.17, 7.24, 19.36], [2.84, 1.99, 19.42], [4.74, 8.96, 19.6], [1.81, 10.31, 19.73], [5.77, 6.85, 19.91], [5.1, 1.6, 19.96], [4.06, 4.7, 20.28], [0.0, 3.54, 20.9], [2.93, 8.75, 20.9], [1.78, 2.38, 21.51], [0.79, 5.45, 21.88], [0.11, 0.19, 22.0], [4.14, 7.22, 22.07], [1.17, 8.56, 22.26], [3.07, 5.16, 22.44], [3.67, 10.33, 22.33], [4.74, 3.04, 22.76], [2.99, 1.8, 23.19], [0.06, 6.92, 23.5], [1.2, 0.82, 24.12], [2.29, 3.61, 24.67], [2.88, 8.86, 24.22], [4.73, 5.32, 24.56], [2.09, 6.63, 24.42], [5.72, 3.25, 24.88], [5.13, 8.63, 24.61], [4.4, 1.2, 24.96], [5.77, 10.13, 25.96], [3.02, 5.4, 25.95], [2.1, 9.77, 26.17], [0.33, 1.79, 27.41], [4.26, 3.44, 27.3], [2.59, 1.67, 26.3], [5.64, 10.07, 37.57], [0.59, 0.64, 35.74], [5.64, 10.07, 33.96], [0.59, 0.64, 32.19], [5.65, 10.08, 30.36], [0.72, 0.53, 28.56], [3.96, 1.13, 37.57], [4.78, 2.13, 35.74], [3.96, 1.13, 33.96], [4.79, 2.14, 32.15], [4.03, 1.11, 30.41], [4.8, 2.08, 28.2], [1.87, 0.38, 37.57], [2.69, 1.39, 35.74], [1.87, 0.38, 33.96], [2.69, 1.39, 32.19], [1.86, 0.39, 30.46], [2.8, 1.14, 28.83], [4.38, 3.36, 37.57], [5.2, 4.37, 35.74], [4.38, 3.36, 33.96], [5.21, 4.37, 32.11], [4.39, 3.34, 30.34], [5.14, 4.49, 28.29], [2.29, 2.62, 37.57], [3.11, 3.62, 35.74], [2.29, 2.62, 33.96], [3.11, 3.63, 32.14], [2.32, 2.59, 30.31], [3.05, 3.71, 28.43], [0.19, 1.87, 37.57], [1.01, 2.88, 35.74], [0.19, 1.87, 33.96], [1.03, 2.88, 32.14], [0.22, 1.87, 30.38], [1.09, 2.86, 28.44], [4.8, 5.6, 37.57], [5.62, 6.61, 35.74], [4.8, 5.6, 33.96], [5.61, 6.61, 32.12], [4.78, 5.59, 30.29], [5.59, 6.63, 28.36], [2.7, 4.85, 37.57], [3.52, 5.86, 35.74], [2.71, 4.85, 33.96], [3.51, 5.86, 32.14], [2.69, 4.85, 30.31], [3.47, 5.98, 28.63], [0.61, 4.11, 37.57], [1.43, 5.11, 35.74], [0.61, 4.11, 33.96], [1.42, 5.11, 32.13], [0.58, 4.07, 30.23], [1.41, 5.13, 28.41], [5.22, 7.84, 37.57], [0.17, 8.84, 35.74], [5.22, 7.84, 33.96], [0.16, 8.83, 32.16], [5.19, 7.85, 30.28], [0.15, 8.84, 28.54], [3.12, 7.09, 37.57], [3.94, 8.1, 35.74], [3.12, 7.09, 33.96], [3.93, 8.09, 32.14], [3.08, 7.14, 30.34], [3.9, 8.1, 28.44], [1.03, 6.34, 37.57], [1.85, 7.35, 35.74], [1.03, 6.34, 33.96], [1.82, 7.34, 32.13], [1.0, 6.35, 30.27], [1.83, 7.37, 28.45], [3.54, 9.33, 37.57], [4.36, 10.33, 35.74], [3.54, 9.33, 33.96], [4.37, 10.32, 32.18], [3.52, 9.38, 30.32], [4.37, 10.24, 28.56], [1.45, 8.58, 37.57], [2.27, 9.59, 35.74], [1.45, 8.58, 33.96], [2.26, 9.58, 32.13], [1.42, 8.6, 30.32], [2.26, 9.52, 27.76]], "largest_force_eV_per_A": 0.019}, "notes_on_the_results": {"warnings": ["The slab of LaYO₃ carries a field, by which its levels are put 0.21 eV lower at the interface than in its middle. The values are less sure for that.", "LaYO₃'s bare levels, and so the dipole, are those of its partly filled plane, and may be far from a real surface's. So may the line-up, where the crystals hardly bond."]}, "run_times": ["structure search with the learned potential PET-MAD and D3 (164 atoms): 330 s on 16 vCPUs (AMD EPYC).", "r²SCAN+rVV10 potentials and edges of a bulk crystal in our DFT code (20 atoms): 8 s on 16 vCPUs (AMD EPYC).", "HSE06 band edges of a bulk crystal in our DFT code (20 atoms): 29 s on 60 vCPUs (AMD EPYC).", "r²SCAN+rVV10 relaxation of a slab in our DFT code, 3 runs (80 to 164 atoms): 91 to 1,240 s each on 16 vCPUs (Intel Xeon).", "r²SCAN+rVV10 single point of a slab in our DFT code, 3 runs (80 to 164 atoms): 51 to 449 s each on 16 vCPUs (Intel Xeon)."]}